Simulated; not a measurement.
{"formula": "Li8As2Po", "space_group": "Immm", "property": "band gap", "method": {"name": "HSE06, without phonons or spin–orbit coupling, but for the values that name the coupling", "program": "dft", "known_error": "We have no test against measurement on compounds of Po or At, and in our tests on 56 of Tl, Pb or Bi, HSE06 without spin–orbit coupling missed the measured gap by 0.5 eV on average, and was usually too wide."}, "notes": ["The change that spin–orbit coupling makes to the gap is from HSE06 made self-consistent with it.", "In our tests on 16 gaps under 4 eV, HSE06 with the coupling was 0.2 eV narrower than measured on average, and it can be 1 eV narrower in an ionic crystal.", "Coordinates of k are in the reciprocal axes of the conventional cell.", "The remaining notes are on the crystal's structure and ground state.", "Nearly all the compounds of Po from which the hull is built are copies of like elements' compounds, so a missing competing phase is likelier than usual."], "values": {"band_gap_eV": 1.66, "gap_type": "indirect", "valence_top_at": "Γ", "conduction_bottom_at": "zone-boundary point k = (0.5, 0, 0.5)", "least_direct_gap_eV": 1.99, "least_direct_gap_at": "zone-boundary point k = (0, 0, 1)", "band_gap_with_spin_orbit_eV": 1.46, "least_direct_gap_with_spin_orbit_eV": 1.99}, "structure": {"cell": {"a": 4.358, "b": 6.475, "c": 13.299}, "sites": [["Li", "4g", 0, 0.3038, 0], ["Li", "4i", 0, 0, 0.172], ["Li", "8l", 0, 0.2217, 0.3323], ["As", "4j", 0.5, 0, 0.3214], ["Po", "2b", 0, 0.5, 0.5]], "relaxed_in": "r²SCAN", "starting_structure": "a guess, made by putting other elements into another crystal's structure, with its cell estimated from like compounds, by learned potentials and a fit to DFT's volumes"}, "ground_state": {"method": "r²SCAN", "program": "dft", "energy_above_hull_meV_per_atom": 36, "band_gap_eV": 1.54, "band_gap_with_spin_orbit_eV": 1.36, "magnetic_order": "none"}, "run_times": {"this_property": ["HSE06 single point with band energies, 2 runs (11 atoms, bands at 1 k-point): 13 s (32 k-points) and 17 s (48 k-points) on 16 vCPUs (Intel Xeon).", "HSE06+SOC single point with band energies (11 atoms, 32 k-points, bands at 1 k-point): 97 s on 16 vCPUs (AMD EPYC).", "Together these used 34 vCPU-minutes."]}}